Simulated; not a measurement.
{"property": "cleavage with guests", "host": "Cu", "host_structure": "fcc", "plane": "(1 1 1)", "guest": "Sn on Cu sites", "coverage": "18.09 per nm², which is 1 in 1 of the plane's own cells", "series": ["The cleavage of fcc Cu on (1 1 1), with guests on Cu sites, 1 in 1 cell", "The cleavage of fcc Cu on (1 1 1), with Sn on Cu sites"], "definition": "The guests lie in an ordered sheet at the cut. The work of separation is the energy to part the crystal at a cut, per unit area, and so is the sum of the two new faces' energies. The rigid one moves the two sides apart with no atom relaxed, and the traction is its slope with the opening. The relaxed work's change for each guest is the guest's energy on the new face less that in the crystal, which is the segregation energy in Rice and Wang's theory of embrittlement. A negative one weakens the crystal. The number of guests is fixed, as in a fast fracture, and every cell is neutral. The relaxed work takes them from their lowest form in the crystal to their lowest on a face, and the rigid one parts the crystal as it has relaxed around them. The rigid values are those of one cut. The cut one layer further along, or one that leaves the guests on the other half, can be weaker. Other defects of the same atoms in the crystal, such as an interstitial guest beside a vacancy, weren't searched, and may be lower. The z axis is the plane's normal, so a slab's upper face is (1 1 1).", "method": "r²SCAN in VASP 6.6.1 (a patched build), on 7 sites that are 14.4 Å thick, in a cell of 2.53 × 2.53 Å at 60°, with about 12.5 Å of vacuum once they're apart. The learned potential PET-MAD ranked the plane's cuts, of which r²SCAN's lowest was taken, and searched the clean faces for a reconstruction in this cell. It then relaxed the guest from the faces' outermost Cu sites, and from each sort of Cu site in the crystal, in 22 relaxations. r²SCAN relaxed the lowest forms, and every value and structure here is DFT's. In the crystal the plane's lattice and the cell's lean were held, and its height relaxed on the coarser mesh, so the traction at no opening isn't quite zero. The guest was given no moment of its own in its relaxations. Proposed forms in which a layer peels off, or a whole dense plane of a clean face slides onto other sites, were left out, since in a metastable crystal they begin another phase. The slab's middle, with 1 of its atoms, was held as in the crystal. The rest was relaxed on 144 k-points, and the energy is on 432 k-points, with Methfessel–Paxton smearing of 0.3 eV and, where its faces differ, a dipole correction. A relaxation had that only if the slab has a gap and its two vacuum levels differ by over 1 eV. The closed cell has the same points in the plane, and its cut was opened by lengthening its third vector, with fewer points along that as it opens, which can move the curve's tail by up to 3% of the work. All values are from plane waves to 600 eV and the PAW datasets Cu_GW and Sn_d_GW. Stresses were corrected for the basis's Pulay stress. The clean cells were run without spin. PBEsol, RPBE and r²SCAN+rVV10 repeated the key energies, and the traction at r²SCAN's peak, as single points on its structures, strained to their own lattices, but for r²SCAN+rVV10, which is on r²SCAN's. The other functionals had the starting moments of r²SCAN's magnetic states, and tried no others. Bader's charges are from critic2. Neighbours are listed out to 3.08 Å, or to 1.22 times the nearest one's distance if that is more, and gaps are those on the k-mesh. There is no spin–orbit coupling, zero-point motion or temperature.", "known_errors": "On the cases calculated so far, the main method missed its check against published measurements, most of them taken from abstracts or at second hand: against solutes' measured enthalpies of segregation to elements' surfaces, the sign was right in 63 of 69. The size was off by 85% (0.33 eV) at the median of 30, and typically 1.7 times the measured one, and the order was right in 87% of the pairs whose measurements differ by over 30%. In a few tests, a finer k-mesh, a thicker slab or single points in a second code, our DFT code, moved a guest's change in the relaxed work by about 0.01 eV, or under 1% of its cell's work. A harder search of 9 random cases moved none by over 0.01 eV. Those forms are included, but a face, or a guest on a site, may have a lower one too. The changes in the rigid work and the traction depend far more on the guest's form, and on how it lies to the cut: with N in AlN, two equally low forms give the first as 0.0 and −1.0 eV. ", "change_in_the_relaxed_work_eV_per_guest": {"r2SCAN": -0.65, "PBEsol": -0.62, "RPBE": -0.52, "r2SCAN+rVV10": -0.66}, "agreement_on_that_change": "The methods agree on the sign. They span 0.14 eV, or 23% of their mean size.", "change_in_the_relaxed_work_percent": {"r2SCAN": -60.0, "PBEsol": -54.8, "RPBE": -63.6, "r2SCAN+rVV10": -51.7}, "change_in_the_rigid_work_eV_per_guest": {"r2SCAN": -0.64, "PBEsol": -0.6, "RPBE": -0.5, "r2SCAN+rVV10": -0.65}, "change_in_the_peak_traction_percent": {"r2SCAN": -67.0, "PBEsol": -60.4, "RPBE": -63.6, "r2SCAN+rVV10": -62.3}, "agreement_on_the_traction's_change": "The methods agree on the sign. They span 6.6 percentage points, or 10% of their mean size.", "relaxed_work_of_separation_J_per_m2": {"with_guests": {"r2SCAN": 1.257, "PBEsol": 1.486, "RPBE": 0.811, "r2SCAN+rVV10": 1.8}, "clean": {"r2SCAN": 3.14, "PBEsol": 3.29, "RPBE": 2.23, "r2SCAN+rVV10": 3.73}}, "peak_traction_GPa": {"with_guests": {"r2SCAN": 7.34, "PBEsol": 9.37, "RPBE": 6.3, "r2SCAN+rVV10": 9.07}, "clean": {"r2SCAN": 22.2, "PBEsol": 23.7, "RPBE": 17.3, "r2SCAN+rVV10": 24.0}}, "cut": {"bonds_broken_in_the_cell": "3 Cu–Cu of 2.53 Å", "outermost_atoms": "1 Cu on both faces", "gap_between_its_atomic_planes_ang": 2.06}, "perfect_crystal_r2SCAN": {"space_group": "Fm-3m (225)", "conventional_cell_to_which_the_indices_refer": {"a_ang": 3.573}, "atoms": [{"element": "Cu", "neighbours_ang": "12 Cu at 2.527", "bader_charge_e": 0.0}]}, "guest_in_the_crystal_r2SCAN": {"distance_from_the_cut's_middle_ang": 1.31, "neighbours_ang": "6 Sn at 2.527, 6 Cu at 2.994", "bader_charge_e": 0.11, "expansion_along_the_normal_ang": 1.08, "starts_on_the_coarser_mesh": [{"start": "one of the search's", "ended": "as the one given"}], "structure": {"cell_ang": [[2.527, 0.0, 0.0], [1.263, 2.188, 0.0], [-1.263, 0.729, 15.525]], "atoms_ang": ["Cu 1.263 0.729 1.506", "Cu 2.527 1.459 3.568", "Cu 3.790 2.188 5.624", "Cu 5.053 2.918 7.683", "Cu 6.317 3.647 9.739", "Cu 7.580 4.376 11.801", "Sn 8.844 5.106 14.416"]}}, "guest_on_a_face_r2SCAN": {"face": "upper", "height_over_the_host's_outermost_atom_ang": 2.49, "neighbours_ang": "6 Sn at 2.527, 2 Cu at 2.864, 1 Cu at 2.921", "bader_charge_e": 0.05, "work_function_eV": {"upper_face": 3.36, "lower_face": 4.87}, "starts_on_the_coarser_mesh": [{"start": "one of the search's", "ended": "as the one given"}], "structure": {"cell_ang": [[2.527, 0.0, 0.0], [1.263, 2.188, 0.0], [0.0, 0.0, 24.9]], "atoms_ang": ["Cu 1.264 0.723 6.283", "Cu 2.528 1.453 8.329", "Cu 3.792 2.183 10.379", "Cu 5.056 2.913 12.439", "Cu 6.320 3.642 14.499", "Cu 7.580 4.369 16.549", "Sn 8.909 5.137 19.035"]}}, "clean_slab_r2SCAN": {"work_function_eV": 4.84, "largest_move_from_the_crystal's_sites_ang": 0.03}, "rigid_opening_with_guests_r2SCAN": {"columns": ["opening_ang", "energy_J_per_m2", "traction_GPa"], "rows": ["0 | 0.0 | 0.77", "0.25 | 0.104 | 6.2", "0.45 | 0.241 | 7.34", "0.49 | 0.27 | 7.3", "0.65 | 0.386 | 7.12", "0.9 | 0.555 | 6.36", "1.4 | 0.824 | 4.38", "2.2 | 1.083 | 2.25", "apart | 1.294 | –"]}, "rigid_opening_clean_r2SCAN": {"columns": ["opening_ang", "energy_J_per_m2", "traction_GPa"], "rows": ["0 | 0.0 | -0.08", "0.25 | 0.274 | 18.6", "0.45 | 0.696 | 22.2", "0.65 | 1.135 | 21.2", "0.9 | 1.623 | 17.7", "1.4 | 2.32 | 10.6", "2.2 | 2.868 | 4.16", "apart | 3.149 | –"]}, "run_times": ["r²SCAN relaxation of the crystal, in VASP (1 atoms): 227 s on 16 vCPUs (AMD EPYC).", "a search of cuts and their faces on the learned potential PET-MAD (7 atoms): 66 s on 16 vCPUs (Intel Xeon).", "r²SCAN relaxation of a slab, in VASP, 3 runs (7 atoms): 52 to 167 s each on 16 vCPUs (AMD EPYC, Intel Xeon).", "r²SCAN relaxation of a slab, from a shake, in VASP, 2 runs (7 atoms): 236 to 262 s each on 16 vCPUs (AMD EPYC).", "a search of faces in a wider cell on the learned potential PET-MAD (7 atoms): 79 s on 16 vCPUs (AMD EPYC).", "a search of a guest's sites on the learned potential PET-MAD (7 atoms): 48 s on 16 vCPUs (Intel Xeon).", "r²SCAN single point of the closed cell, in VASP, 3 runs (7 atoms): 65 to 284 s each on 16 vCPUs (AMD EPYC).", "r²SCAN single point of a slab, in VASP, 4 runs (7 atoms): 76 to 329 s each on 16 vCPUs (AMD EPYC).", "r²SCAN single point of a partly opened cut, in VASP, 13 runs (7 atoms): 100 to 201 s each on 16 vCPUs (AMD EPYC, Intel Xeon).", "PBEsol relaxation of the crystal, in VASP (1 atoms): 38 s on 16 vCPUs (AMD EPYC).", "PBEsol single point of the closed cell, in VASP, 2 runs (7 atoms): 56 to 74 s each on 16 vCPUs (AMD EPYC, Intel Xeon).", "PBEsol single point of a slab, in VASP, 4 runs (7 atoms): 40 to 127 s each on 16 vCPUs (AMD EPYC, Intel Xeon).", "PBEsol single point of a partly opened cut, in VASP, 2 runs (7 atoms): 58 s each on 16 vCPUs (AMD EPYC).", "RPBE relaxation of the crystal, in VASP (1 atoms): 43 s on 16 vCPUs (AMD EPYC).", "RPBE single point of the closed cell, in VASP, 2 runs (7 atoms): 90 to 116 s each on 16 vCPUs (AMD EPYC).", "RPBE single point of a slab, in VASP, 4 runs (7 atoms): 57 to 132 s each on 16 vCPUs (AMD EPYC, Intel Xeon).", "RPBE single point of a partly opened cut, in VASP, 2 runs (7 atoms): 46 to 88 s each on 16 vCPUs (AMD EPYC, Intel Xeon).", "r²SCAN+rVV10 single point of the closed cell, in VASP, 2 runs (7 atoms): 148 to 186 s each on 16 vCPUs (AMD EPYC).", "r²SCAN+rVV10 single point of a slab, in VASP, 4 runs (7 atoms): 123 to 349 s each on 16 vCPUs (AMD EPYC, Intel Xeon).", "r²SCAN+rVV10 single point of a partly opened cut, in VASP, 2 runs (7 atoms): 176 to 244 s each on 16 vCPUs (AMD EPYC).", "r²SCAN relaxation of the crystal with its guest, in VASP (7 atoms): 395 s on 16 vCPUs (AMD EPYC)."]}